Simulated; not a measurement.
{"formula": "MgIn11", "space_group": "P4/mmm", "property": "relaxed structure and formation energy", "method": {"name": "r²SCAN", "program": "dft", "known_error": "On alloys and other crystals with few anions or none in our tests, it missed measured formation enthalpies by 0.05 eV per atom and volumes by 1.5% on average. Its competing phases and elements may have used any of our builds. Put on one zero, their energies agreed within 0.13 meV per atom in nine of ten, but about one magnetic run in fifty ended in another state."}, "notes": ["A learned potential took the relaxation's first steps, and DFT finished it. No distortion of lower symmetry was looked for, except any that an order of spins or orbitals brings, so the crystal may be unstable against one.", "The hull is built from a list of measured and predicted phases of these elements, in the same method. Most of those were relaxed by a learned potential and then loosely by DFT, which in a few left the potential's cell as it was.", "The states at the Fermi level are averaged over about 0.1 eV.", "A label such as In1 counts that element's sites, in the structure's order.", "The formation energy is relative to hcp Mg and tetragonal In.", "Our list of phases has no other structure of this formula, so none was compared."], "caution": "Some of these results are doubtful; see the notes after them.", "values": {"formation_energy_eV_per_atom": -0.02, "energy_above_hull_meV_per_atom": 22, "cohesive_energy_eV_per_atom": 2.36, "band_gap_eV": 0.0, "states_at_fermi_level_per_eV_per_atom": 0.41, "unenhanced_sommerfeld_coefficient_mJ_per_K2_per_mol_of_atoms": 0.97, "density_g_per_cm3": 6.95, "volume_Å3_per_atom": 25.65, "magnetic_order": "none", "dimensions_of_bonding": 3, "is_polar": false, "nearest_neighbours_Å": {"In–In": 3.18, "Mg–In": 3.18}, "neighbours": {"Mg": "12 In (4 at 3.18 and 8 at 3.28 Å) [cuboctahedron]", "In1": "4 Mg at 3.18 Å and 8 In at 3.28 Å [cuboctahedron]", "In2": "12 In (4 at 3.18, 4 at 3.43 and 4 at 3.46 Å) [cuboctahedron]", "In3": "12 In (4 at 3.18, 4 at 3.43 and 4 at 3.45 Å) [cuboctahedron]", "In4": "12 In (4 at 3.18, 4 at 3.43 and 4 at 3.46 Å) [cuboctahedron]", "In5": "10 In at 3.18 to 3.45 Å and 2 Mg at 3.28 Å [cuboctahedron]"}, "lowest_mixture_of_other_formulas": [{"formula": "In", "space_group": "Cmce", "share_of_atoms": 0.708, "formation_energy_eV_per_atom": -0.019, "lies_below_the_elements_reference": true, "structure_is_by_analogy": true}, {"formula": "Mg2In5", "space_group": "P4/mbm", "share_of_atoms": 0.292, "formation_energy_eV_per_atom": -0.096, "structure_is_by_analogy": true}], "energy_above_that_mixture_meV_per_atom": 22}, "structure": {"cell": {"a": 4.5, "c": 15.195}, "sites": [["Mg", "1a", 0, 0, 0], ["In", "1c", 0.5, 0.5, 0], ["In", "2e", 0, 0.5, 0.5], ["In", "2g", 0, 0, 0.3292], ["In", "2h", 0.5, 0.5, 0.327], ["In", "4i", 0, 0.5, 0.157]], "relaxed_in": "r²SCAN", "before_relaxation": {"source": "a guess, made by putting other elements into another crystal's structure, and relaxing or resizing it with learned potentials", "space_group": "P4/mmm", "cell": {"a": 4.654, "c": 14.017}, "sites": [["Mg", "1a", 0, 0, 0], ["In", "1c", 0.5, 0.5, 0], ["In", "2e", 0, 0.5, 0.5], ["In", "2g", 0, 0, 0.3291], ["In", "2h", 0.5, 0.5, 0.3293], ["In", "4i", 0, 0.5, 0.1605]]}}, "notes_on_the_results": {"notes": ["In a separate calculation of its elastic constants at 0 K, a strain lowered the structure's energy, so it came out mechanically unstable. These values are for it undistorted.", "No moments survive from a start with parallel spins."]}, "run_times": {"relaxation_and_ground_state": ["The learned potential PET-MAD, first guess at the structure, which DFT may not use (12 atoms): 17 s on 4 vCPUs (AMD EPYC).", "r²SCAN single point, 3 runs (12 atoms): from 10 s (128 k-points, light settings) to 18 s (128 k-points, spin-polarised, light settings) on 4 vCPUs (AMD EPYC), summing to 40 s.", "r²SCAN relaxation, 2 runs (12 atoms): 11 s (288 k-points, 4 steps) and 18 s (128 k-points, 10 steps) on 16 vCPUs (AMD EPYC).", "r²SCAN single point with band energies (12 atoms, 144 k-points, bands at 102 k-points): 11 s on 16 vCPUs (AMD EPYC).", "Together these used 14 vCPU-minutes."]}}